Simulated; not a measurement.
{"material": "I-42d CuAlS₂(110) on C2/c SrSiO₃(11-1)", "family": "junctions of semiconductors and insulators", "design": {"substrate": "SrSiO3", "film": "CuAlS2", "fit": 1}, "method": "One abrupt interface between two stoichiometric slabs in vacuum, at 0 K, with the film strained to the substrate. Indices are on the axes of each space group's standard setting. Each crystal was relaxed beforehand in r²SCAN+rVV10 in VASP. The learned potential PET-MAD ranked its faces and endings, and with D3 chose the arrangement, and but for magnetic metals and some other magnets set the film's thinning and inner displacements and each slab's far face, which DFT holds as they are. r²SCAN+rVV10 in our DFT code (PAW, 480 eV, dipole correction) relaxed up to 6 Å on each side of the interface, and the same atoms of each slab alone, for up to three pairs of endings. The values are those of the pair with the highest work of separation less the cost of its two cuts, which is the potential's less what the bare slabs gain in DFT. Band edges are those of the unstrained bulk crystals in HSE06, plus any spin–orbit shift from r²SCAN in VASP, lined up by the atoms' potentials in each slab's middle, and followed to the interface along any field there.", "check_against_measurements": {"summary": "The valence offsets were compared with published measurements on 103 pairs, whatever face was measured, and the conduction offsets on 40, many of them derived from measured gaps. They were 0.91 and 0.93 eV off (root mean square). Half of the valence offsets were within 0.38 eV, but 19 missed by over 1 eV, and the worst by 3.9 eV. Sorted afterwards, those with a face that is said to be made neutral by a partly filled plane, or with a warning of a field, did no better than predicting no change, and those with a gap of over 6 eV were about 1.2 eV off. The work and the dipole are unchecked. About a fifth of the library was added after this comparison: most of its magnets, ordered alloys and semimetals, every crystal of over 24 atoms, and those with Pr, Nd or a noble gas.", "properties": {"valence offset": {"bar": "missed, with a mean error in a change of 0.92 eV, against a bar of 0.35 and 1.76 for predicting no change", "least_change_taken_as_resolved": "0.95 eV"}, "conduction offset": {"bar": "missed, with a mean error in a change of 0.70 eV, against a bar of 0.35 and 1.42 for predicting no change", "least_change_taken_as_resolved": "0.95 eV"}}}, "known_limit": "Our DFT code often warns that a k-mesh, which is shifted off Γ, lacks the crystal's symmetry. For 107 bulk crystals with that warning, the HSE06 gaps were within 0.1 eV of VASP's. Its effect on the slabs is untested.", "warnings": ["Only those faces of SrSiO₃ that have small cells were tried, so it may have one of lower energy.", "Nothing tests how far the two crystals would react in time, or whether this interface could be grown. Other faces, endings or oxygen contents can give very different values."], "caution": "Some of these results are doubtful; see the notes after them.", "substrate": {"formula": "SrSiO3", "space_group": "C2/c", "lattice_lengths_A": [12.29, 7.119, 10.878], "face": "(11-1)", "cells_in_the_ending": 1, "outer_planes_before_relaxing": "O, SiO₂ at 1.2 Å, Sr₂ at 1.6 Å, O₂ at 2.0 Å (the cut goes through a plane of SrSiO₃, and leaves it partly filled, with SrSiO₂)", "on_the_relaxed_bare_face": "each element's outermost atom lies at a depth of 0.0 Å for O, 0.9 Å for Si and 1.5 Å for Sr", "hse06_gap_eV": 6.46, "r2scan_rvv10_gap_without_spin_orbit_coupling_eV": 5.24, "spin_orbit_coupling_included": true, "bare_ionisation_energy_eV": 8.0, "bare_electron_affinity_eV": 1.54}, "film": {"formula": "CuAlS2", "space_group": "I-42d", "lattice_lengths_A": [5.277, 5.277, 10.446], "face": "(110)", "cells_in_the_ending": 1, "outer_planes_before_relaxing": "CuAlS₂, CuAlS₂ at 1.9 Å", "on_the_relaxed_bare_face": "each element's outermost atom lies at a depth of 0.0 Å for S, 1.0 Å for Al and 1.0 Å for Cu", "note": "The lattice lengths are the unstrained crystal's, and the bare levels the strained film's.", "hse06_gap_eV": 3.14, "r2scan_rvv10_gap_without_spin_orbit_coupling_eV": 2.24, "spin_orbit_coupling_included": true, "bare_ionisation_energy_eV": 6.45, "bare_electron_affinity_eV": 3.32}, "fit": "2 cells of CuAlS₂(110) on 1 of SrSiO₃(11-1), with [1-10] along [1-10], in 77.7 Å² and 200 atoms; the film is strained by +4.8% and −4.9% in the plane and −0.5% along its normal", "values": {"valence_offset_eV": 2.14, "conduction_offset_eV": -1.18, "work_of_separation_J_per_m2": 0.86, "shortest_distance_across_A": 1.75, "interface_dipole_eV": 0.59, "alignment": "straddling (type I), with the lower conduction edge in CuAlS₂ and the higher valence edge in CuAlS₂"}, "standard_errors": {}, "definitions": {"valence_offset_eV": "The film's valence edge less the substrate's.", "conduction_offset_eV": "The film's conduction edge less the substrate's.", "work_of_separation_J_per_m2": "The energy to part the interface into two relaxed slabs, with the film still strained.", "shortest_distance_across_A": "The shortest distance between an atom of the substrate and one of the film.", "interface_dipole_eV": "How far joining raises the film's levels against the substrate's, from where a common vacuum level puts them."}, "search": ["the learned potential PET-MAD, with D3's dispersion, relaxed 32 placings, and has a work of separation of 0.92 J/m² for this one", "SrSiO₃ ends, before relaxing and in one cell of its face, in O, SiO₂ at 1.2 Å, Sr₂ at 1.6 Å, O₂ at 2.0 Å (the cut goes through a plane of SrSiO₃, and leaves it partly filled, with SrSiO₂)", "CuAlS₂ ends, before relaxing and in one cell of its face, in CuAlS₂, CuAlS₂ at 1.9 Å"], "other_endings": [], "bonding": "shortest distance across 1.75 Å (Al–O, the film's atom first); contacts within 1.17 times their covalent radii and 0.7 Å of both atoms' shortest: Al–O 1.3 per nm² at 1.75 Å, S–Sr 5.1 per nm² at 3.21–3.32 Å, Cu–Sr 1.3 per nm² at 3.77 Å", "structure": {"cell_A": [[7.102, 0.0, 0.0], [-0.082, 10.942, 0.0], [0.0, 0.0, 56.0]], "symbols": "O O Si O Sr Sr O O O Si O Si O O Sr Sr O O Si O Si O O O Sr Sr O O Si O O Si O O Sr Sr O O O Si O Si O O Sr Sr O O Si O Si O O O Sr Sr O O Si O O Si O O Sr Sr O O O Si O Si O O Sr Sr O O Si O Si O O O Sr Sr O O Si O O Si O O Sr Sr O O O Si O Si O O Sr Sr O O Si O Si O O O Sr Sr O Si O O S Cu Al S S Cu Al S S Cu Al S S Cu Al S S Cu Al S S Cu Al S S Cu Al S S Cu Al S S Cu Al S S Cu Al S S Cu Al S S Cu Al S S Cu Al S S Cu Al S S Cu Al S S Cu Al S S Cu Al S S Cu Al S S Cu Al S S Cu Al S", "substrate_atoms": 120, "positions_from_the_learned_potential_A": [[2.87, 5.19, 6.88], [3.14, 7.92, 7.78], [3.39, 6.34, 7.81], [5.06, 6.26, 8.05], [5.39, 8.81, 8.41], [1.75, 3.68, 8.36], [0.52, 9.97, 8.65], [6.81, 4.49, 9.02], [2.73, 5.9, 9.33], [6.01, 5.82, 9.31], [0.78, 1.71, 9.55], [0.36, 0.18, 9.7], [6.7, 7.19, 9.81], [5.79, 0.22, 9.93], [1.84, 8.24, 10.0], [5.51, 2.8, 10.33], [5.0, 5.37, 10.57], [4.09, 9.21, 10.59], [3.35, 5.26, 10.72], [3.05, 3.68, 10.65], [4.75, 10.55, 11.17], [0.93, 10.63, 11.16], [4.06, 0.87, 11.73], [2.96, 6.24, 11.9], [1.94, 1.97, 12.08], [5.39, 7.4, 12.21], [5.78, 10.07, 12.39], [6.55, 2.96, 12.43], [0.34, 10.01, 12.6], [0.72, 8.47, 12.67], [6.49, 5.61, 13.46], [6.87, 4.06, 13.53], [0.76, 0.15, 13.74], [1.43, 4.02, 13.75], [1.82, 6.66, 13.96], [5.35, 1.15, 14.06], [4.26, 7.72, 14.35], [3.2, 2.25, 14.47], [6.24, 3.5, 14.97], [2.45, 3.55, 14.99], [4.22, 10.34, 15.4], [3.87, 8.79, 15.46], [3.14, 4.88, 15.53], [2.21, 8.69, 15.65], [5.37, 5.86, 15.93], [1.86, 0.39, 15.93], [1.43, 3.02, 16.21], [0.5, 6.83, 16.33], [6.87, 2.93, 16.4], [6.52, 1.38, 16.46], [1.19, 8.16, 16.87], [4.51, 8.21, 16.89], [0.44, 9.46, 17.39], [6.48, 4.0, 17.51], [5.39, 10.57, 17.8], [1.82, 5.06, 17.9], [2.21, 7.7, 18.11], [2.97, 0.62, 18.12], [3.87, 7.65, 18.33], [4.25, 6.1, 18.4], [2.92, 3.27, 19.16], [3.31, 1.72, 19.23], [4.21, 8.75, 19.43], [4.96, 1.67, 19.45], [5.35, 4.31, 19.66], [1.7, 9.75, 19.75], [0.69, 5.37, 20.04], [6.65, 10.85, 20.17], [2.67, 1.16, 20.66], [5.98, 1.21, 20.69], [0.65, 8.0, 21.1], [0.3, 6.44, 21.16], [6.67, 2.54, 21.23], [5.75, 6.35, 21.35], [1.8, 3.51, 21.63], [5.31, 8.99, 21.63], [4.96, 0.68, 21.9], [4.03, 4.49, 22.02], [3.3, 0.58, 22.1], [2.87, 9.97, 22.16], [4.73, 5.82, 22.56], [0.94, 5.87, 22.59], [3.97, 7.12, 23.09], [2.92, 1.66, 23.21], [1.82, 8.22, 23.5], [5.35, 2.71, 23.6], [5.74, 5.35, 23.81], [6.42, 9.22, 23.82], [0.3, 5.31, 24.03], [0.68, 3.76, 24.1], [6.46, 0.9, 24.9], [6.76, 10.3, 24.94], [0.63, 6.41, 25.13], [1.31, 10.24, 25.15], [1.81, 1.97, 25.38], [5.22, 7.42, 25.45], [4.28, 3.15, 25.74], [3.08, 8.48, 25.84], [6.15, 9.68, 26.37], [2.34, 9.79, 26.38], [4.12, 5.77, 26.88], [3.86, 4.19, 26.86], [3.1, 0.19, 26.86], [2.21, 4.01, 27.04], [5.36, 1.11, 27.38], [1.67, 6.63, 27.24], [1.38, 9.22, 27.63], [0.52, 2.21, 27.87], [6.8, 9.2, 27.84], [6.42, 7.65, 27.99], [1.2, 3.59, 28.31], [4.52, 3.69, 28.3], [0.38, 4.92, 28.58], [6.49, 10.34, 28.88], [5.5, 5.83, 29.29], [1.63, 0.52, 29.35], [2.21, 3.29, 29.59], [3.82, 2.91, 29.58], [3.97, 1.36, 29.37], [4.61, 3.57, 30.83], [1.54, 3.92, 49.12], [6.7, 10.44, 48.14], [3.38, 10.31, 48.15], [1.49, 9.34, 48.7], [6.73, 6.71, 46.94], [1.47, 2.9, 47.1], [1.44, 8.03, 46.9], [3.3, 6.74, 46.83], [1.46, 9.37, 45.05], [3.23, 10.81, 45.12], [6.82, 10.8, 45.06], [1.53, 3.93, 45.04], [3.27, 6.64, 43.23], [1.48, 8.07, 43.2], [1.53, 2.57, 43.21], [6.8, 6.63, 43.18], [1.5, 3.9, 41.37], [6.78, 10.81, 41.35], [3.24, 10.77, 41.35], [1.47, 9.38, 41.32], [6.82, 6.64, 39.52], [1.52, 2.6, 39.49], [1.49, 8.04, 39.5], [3.25, 6.63, 39.47], [1.46, 9.37, 37.66], [3.23, 10.81, 37.64], [6.79, 10.77, 37.64], [1.51, 3.91, 37.61], [3.29, 6.65, 35.78], [1.48, 8.05, 35.74], [1.54, 2.59, 35.77], [6.8, 6.63, 35.79], [1.53, 4.02, 34.0], [6.85, 0.09, 33.78], [3.23, 10.77, 34.02], [1.41, 9.42, 33.91], [6.84, 6.6, 32.16], [4.94, 7.74, 32.65], [1.67, 7.57, 32.72], [3.3, 6.69, 31.62], [5.05, 9.39, 49.12], [3.19, 4.97, 48.14], [6.97, 4.84, 48.15], [5.08, 3.86, 48.7], [3.22, 1.24, 46.94], [4.98, 8.37, 47.1], [5.04, 2.55, 46.9], [6.89, 1.27, 46.83], [5.05, 3.9, 45.05], [6.82, 5.34, 45.12], [3.31, 5.33, 45.06], [5.04, 9.4, 45.04], [6.86, 1.17, 43.23], [5.07, 2.6, 43.2], [5.04, 8.04, 43.21], [3.29, 1.16, 43.18], [5.01, 9.37, 41.37], [3.27, 5.34, 41.35], [6.83, 5.3, 41.35], [5.06, 3.91, 41.32], [3.31, 1.17, 39.52], [5.03, 8.07, 39.49], [5.08, 2.57, 39.5], [6.84, 1.16, 39.47], [5.05, 3.9, 37.66], [6.82, 5.34, 37.64], [3.28, 5.3, 37.64], [5.02, 9.38, 37.61], [6.87, 1.18, 35.8], [5.09, 2.61, 35.78], [5.06, 8.05, 35.79], [3.3, 1.18, 35.83], [5.07, 9.45, 34.02], [3.27, 5.6, 33.68], [6.74, 5.24, 33.97], [4.96, 3.92, 33.93], [3.22, 1.1, 32.24], [1.34, 2.25, 32.72], [5.02, 2.49, 32.13], [6.76, 1.18, 31.82]], "relaxed_positions_A": [[2.87, 5.19, 6.88], [3.14, 7.92, 7.78], [3.39, 6.34, 7.81], [5.06, 6.26, 8.05], [5.39, 8.81, 8.41], [1.75, 3.68, 8.36], [0.52, 9.97, 8.65], [6.81, 4.49, 9.02], [2.73, 5.9, 9.33], [6.01, 5.82, 9.31], [0.78, 1.71, 9.55], [0.36, 0.18, 9.7], [6.7, 7.19, 9.81], [5.79, 0.22, 9.93], [1.84, 8.24, 10.0], [5.51, 2.8, 10.33], [5.0, 5.37, 10.57], [4.09, 9.21, 10.59], [3.35, 5.26, 10.72], [3.05, 3.68, 10.65], [4.75, 10.55, 11.17], [0.93, 10.63, 11.16], [4.06, 0.87, 11.73], [2.96, 6.24, 11.9], [1.94, 1.97, 12.08], [5.39, 7.4, 12.21], [5.78, 10.07, 12.39], [6.55, 2.96, 12.43], [0.34, 10.01, 12.6], [0.72, 8.47, 12.67], [6.49, 5.61, 13.46], [6.87, 4.06, 13.53], [0.76, 0.15, 13.74], [1.43, 4.02, 13.75], [1.82, 6.66, 13.96], [5.35, 1.15, 14.06], [4.26, 7.72, 14.35], [3.2, 2.25, 14.47], [6.24, 3.5, 14.97], [2.45, 3.55, 14.99], [4.22, 10.34, 15.4], [3.87, 8.79, 15.46], [3.14, 4.88, 15.53], [2.21, 8.69, 15.65], [5.37, 5.86, 15.93], [1.86, 0.39, 15.93], [1.43, 3.02, 16.21], [0.5, 6.83, 16.33], [6.87, 2.93, 16.4], [6.52, 1.38, 16.46], [1.19, 8.16, 16.87], [4.51, 8.21, 16.89], [0.44, 9.46, 17.39], [6.48, 4.0, 17.51], [5.39, 10.57, 17.8], [1.82, 5.06, 17.9], [2.21, 7.7, 18.11], [2.97, 0.62, 18.12], [3.87, 7.65, 18.33], [4.25, 6.1, 18.4], [2.92, 3.27, 19.16], [3.31, 1.72, 19.23], [4.21, 8.75, 19.43], [4.96, 1.67, 19.45], [5.35, 4.31, 19.66], [1.7, 9.75, 19.75], [0.69, 5.37, 20.04], [6.65, 10.85, 20.17], [2.67, 1.16, 20.66], [5.98, 1.21, 20.69], [0.65, 8.0, 21.1], [0.3, 6.44, 21.16], [6.67, 2.54, 21.23], [5.75, 6.35, 21.35], [1.8, 3.51, 21.63], [5.31, 8.99, 21.63], [4.96, 0.68, 21.9], [4.03, 4.49, 22.02], [3.3, 0.58, 22.1], [2.87, 9.97, 22.16], [4.73, 5.82, 22.56], [0.94, 5.87, 22.59], [3.97, 7.12, 23.09], [2.92, 1.66, 23.21], [1.82, 8.22, 23.5], [5.35, 2.71, 23.6], [5.74, 5.35, 23.81], [6.42, 9.22, 23.82], [0.3, 5.31, 24.03], [0.68, 3.76, 24.1], [6.46, 0.91, 24.89], [6.76, 10.31, 24.93], [0.63, 6.41, 25.13], [1.31, 10.25, 25.13], [1.82, 1.98, 25.38], [5.23, 7.43, 25.44], [4.29, 3.16, 25.73], [3.08, 8.49, 25.82], [6.16, 9.69, 26.36], [2.35, 9.8, 26.36], [4.12, 5.78, 26.87], [3.86, 4.2, 26.85], [3.13, 0.2, 26.83], [2.22, 4.02, 27.03], [5.37, 1.13, 27.37], [1.68, 6.64, 27.23], [1.39, 9.24, 27.62], [0.54, 2.21, 27.85], [6.81, 9.21, 27.83], [6.43, 7.67, 27.98], [1.2, 3.6, 28.29], [4.52, 3.71, 28.29], [0.37, 4.92, 28.55], [6.5, 10.35, 28.87], [5.5, 5.85, 29.29], [1.63, 0.54, 29.37], [2.22, 3.31, 29.58], [3.82, 2.92, 29.56], [3.95, 1.37, 29.33], [4.61, 3.58, 30.82], [1.55, 3.92, 49.14], [6.71, 10.44, 48.16], [3.39, 10.32, 48.18], [1.49, 9.34, 48.73], [6.73, 6.71, 46.97], [1.47, 2.9, 47.13], [1.45, 8.03, 46.92], [3.3, 6.74, 46.86], [1.46, 9.37, 45.08], [3.24, 10.81, 45.14], [6.82, 10.8, 45.09], [1.53, 3.93, 45.06], [3.27, 6.64, 43.26], [1.48, 8.07, 43.22], [1.53, 2.57, 43.23], [6.81, 6.63, 43.21], [1.5, 3.9, 41.4], [6.79, 10.81, 41.38], [3.24, 10.77, 41.38], [1.48, 9.38, 41.35], [6.82, 6.64, 39.55], [1.52, 2.6, 39.51], [1.49, 8.04, 39.52], [3.26, 6.63, 39.5], [1.46, 9.37, 37.69], [3.24, 10.81, 37.67], [6.8, 10.77, 37.66], [1.52, 3.91, 37.64], [3.29, 6.64, 35.8], [1.47, 8.05, 35.76], [1.54, 2.59, 35.79], [6.79, 6.62, 35.8], [1.52, 4.02, 34.01], [6.86, 0.09, 33.8], [3.23, 10.77, 34.02], [1.42, 9.42, 33.92], [6.85, 6.61, 32.16], [4.93, 7.72, 32.65], [1.68, 7.54, 32.77], [3.29, 6.66, 31.64], [5.06, 9.4, 49.14], [3.2, 4.97, 48.16], [6.98, 4.84, 48.18], [5.08, 3.87, 48.73], [3.22, 1.24, 46.97], [4.98, 8.37, 47.13], [5.04, 2.56, 46.92], [6.89, 1.27, 46.86], [5.06, 3.9, 45.08], [6.83, 5.34, 45.14], [3.31, 5.33, 45.09], [5.04, 9.4, 45.06], [6.86, 1.17, 43.26], [5.07, 2.6, 43.22], [5.04, 8.04, 43.23], [3.3, 1.16, 43.21], [5.01, 9.37, 41.4], [3.28, 5.34, 41.38], [6.84, 5.3, 41.38], [5.07, 3.91, 41.35], [3.31, 1.17, 39.55], [5.03, 8.07, 39.51], [5.08, 2.57, 39.52], [6.85, 1.16, 39.5], [5.05, 3.9, 37.69], [6.83, 5.34, 37.67], [3.29, 5.3, 37.66], [5.03, 9.38, 37.64], [6.88, 1.18, 35.82], [5.08, 2.6, 35.8], [5.05, 8.05, 35.82], [3.3, 1.18, 35.84], [5.06, 9.44, 34.03], [3.28, 5.57, 33.69], [6.73, 5.24, 33.98], [4.96, 3.92, 33.94], [3.21, 1.09, 32.24], [1.33, 2.25, 32.71], [5.02, 2.49, 32.12], [6.76, 1.17, 31.82]], "largest_force_eV_per_A": 0.045}, "notes_on_the_results": {"warnings": ["SrSiO₃'s bare levels, and so the dipole, are those of its partly filled plane, and may be far from a real surface's. So may the line-up, where the crystals hardly bond."]}, "run_times": ["structure search with the learned potential PET-MAD and D3 (200 atoms): 466 s on 16 vCPUs (AMD EPYC).", "r²SCAN+rVV10 potentials and edges of a bulk crystal in our DFT code, 2 runs (8 to 30 atoms): 6 to 16 s each on 16 vCPUs (AMD EPYC).", "HSE06 band edges of a bulk crystal in our DFT code (30 atoms): 9 s on 60 vCPUs (AMD EPYC).", "HSE06 band edges of a bulk crystal in our DFT code (8 atoms): 15 s on 16 vCPUs (AMD EPYC).", "r²SCAN+rVV10 relaxation of a slab in our DFT code, 3 runs (80 to 200 atoms): 51 to 351 s each on 16 vCPUs (AMD EPYC, Intel Xeon).", "r²SCAN+rVV10 single point of a slab in our DFT code, 3 runs (80 to 200 atoms): 57 to 233 s each on 16 vCPUs (AMD EPYC, Intel Xeon)."]}